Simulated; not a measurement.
{"what": "One H atom of 25 eV hits amorphous SiO₂ with 4.1 Si–CH₃ per nm², along the normal, as an ion from a plasma would", "aimed_at": "point 1 of an evenly scattered sequence", "series": "Other records change one of the energy, the projectile, the angle, the aim and the surface.", "method": "Born–Oppenheimer dynamics on r²SCAN forces from plane-wave PAW DFT in VASP, at a cutoff of 400 eV, with the PAW files O_GW_new, Si_GW, H_GW and C_GW_new, the Γ point, Gaussian smearing of 0.08 eV and no dipole correction. Our script moved the atoms by velocity Verlet, with a varying time step. The slab was relaxed in r²SCAN, to forces of 0.09 eV/Å, and starts at rest, with no thermal or zero-point motion. The H arrives as a neutral atom with 25 eV far from the surface, and stands for an ion that has been neutralised on its way in. It starts spin-polarised, and the total spin is free to change. The atoms at the slab's back are on weak springs, with friction and a mass of at least 16 daltons, so that they take up the shock as a deep solid would. Atoms over 6.8 Å to the side of the first contact have a weaker friction, which takes up what would have spread sideways, unless the projectile has touched them or they're off their sites. Spin-polarised states are tried as atoms come loose. They're also tried every 70 steps while a bond is broken. From 14 fs on, up to 32 more trials come every four steps while a recoil of B, C, N, O, S, Se, Mo or W that has been torn from its bonds has no moment, or has come back with a high spin (when a lower one is tried), and up to 20 of them every ten steps while a bond is broken and there's no spin. A torn recoil counts as loose. If a trial's state is lower, and the atom or group that gains the moment is loose, that gets the difference back as motion, having been pulled back by too high a state. Otherwise the difference is lost. Whatever comes clear of the slab is taken out of the cell, and its energy is corrected for the rest of its way by calculating it and the slab apart. The run ends 60 fs after the last atom had 1 eV or was on its way out, or at a limit of time or steps. It goes on for up to 510 fs after the hardest collision while a halogen, or a projectile heavier than He, is driven in and most of the energy is potential, since it may then rebound. If a bond has changed, an atom other than H is over 2 Å from its place, or the slab has gained or lost an atom, it's then relaxed with its back held, which is a sudden quench. Any fall to another spin state that VASP made by itself, between trials, counts in the total's error.", "surface": "The slab was cut from a glass that the learned potential PET-MAD-S 1.6 quenched from the melt, and that r²SCAN+rVV10 relaxed to zero stress. Its lower part is held, and the cut bonds there are capped with H or OH. That potential chose which silanols to condense, and annealed the top, and r²SCAN+rVV10 then chose among several forms. CH₃ took the place of every silanol's OH, and one Si bears two. This is one patch of 1.5 nm² of one glass, whose sites differ from each other and from other patches'. It has strained small rings, and hollows about 5 Å deep. Its CH₃ are crowded, so taking one off can also release strain. For this impact it was repeated sideways, to 2 times the area. The cell is Si₅₈C₁₂O₁₀₈H₄₈, over 290 Å², and 11.3 Å thick. Here only 38 atoms count as its back, and the rest are free.", "known_errors": "This is one trajectory, and no yield or mean. The first collision changes smoothly with the aim and the energy, but what leaves and what damage stays can change wholly with a shift of a few tenths of an Å, as a real surface's vibrations would bring. The surface is undamaged, where one under a plasma is soon disordered. The electrons stay in their ground state, so an ion's neutralisation energy and any heating of the electrons are left out. Along the part of its path that lies no more than 1 Å outside the slab, Lindhard and Scharff's formula puts the projectile's loss to them at 3.2 eV (13% of its energy), which is only a rough guide for so slow an atom, and ignores the slab's gap, which should lessen it. The usual cells' sizes and frictions were tested with the learned potential NEP89 and a ZBL repulsion, on 780 impacts of Ar at 25 to 75 eV on 13 surfaces, against cells of about 800 to 1,500 atoms, which for the amorphous ones were wider but no deeper. The projectile's fate was the same in 97%, and the energy that it kept differed by a mean 0.4% of the impact's. Where either cell lost an atom off its top, both lost as many in about 70%. The counts of broken bonds differed by 28% of their mean. This sort of impact hasn't been checked against measurements.", "doubts": ["Some of these results are doubtful; see the notes after them."], "depths": "Depths count down from the host's top, which is the highest atom of its own elements in the slab at rest, outside any loose molecule, and are negative above that. Bonds are judged by distance.", "first_atoms_near_the_line_of_flight_in_r²SCAN": [{"atom": "H", "depth_Å": -1.21, "off_the_line_by_Å": 0.98, "bonded_to": "1 C", "its_shortest_bond_Å": 1.09, "Bader_charge_e": 0.07}, {"atom": "H", "depth_Å": -1.36, "off_the_line_by_Å": 1.54, "bonded_to": "1 C", "its_shortest_bond_Å": 1.1, "Bader_charge_e": 0.05}, {"atom": "C", "depth_Å": -1.01, "off_the_line_by_Å": 1.72, "bonded_to": "1 Si and 3 H", "its_shortest_bond_Å": 1.09, "Bader_charge_e": -0.86}, {"atom": "H", "depth_Å": -1.05, "off_the_line_by_Å": 1.84, "bonded_to": "1 C", "its_shortest_bond_Å": 1.1, "Bader_charge_e": 0.07}], "outcome_in_r²SCAN": "The H goes right through the slab, and keeps 23.47 eV (93.9% of its energy). Nothing else leaves within 84 fs. No bond is left broken or new.", "the_trajectory_in_r²SCAN": {"fs": 84, "steps": 225, "its_closest_approaches_Å": {"C": 1.65, "H": 0.99, "O": 0.81, "Si": 0.97}, "what_came_clear": [{"what": "H", "through": "the back", "clear_after_fs": 24, "kinetic_energy_far_away_eV": 23.47, "degrees_from_the_normal": 43, "turned_by_degrees": 43, "cost_of_the_rest_of_its_way_when_taken_out_eV": 0.02}], "greatest_kinetic_energy_of_one_of_the_slab's_atoms_eV": {"O": {"in_the_trajectory": 0.38, "from_a_head-on_collision_of_two_free_atoms": 5.58}, "Si": {"in_the_trajectory": 0.42, "from_a_head-on_collision_of_two_free_atoms": 3.34}, "C": {"in_the_trajectory": 0.02, "from_a_head-on_collision_of_two_free_atoms": 7.14}, "H": {"in_the_trajectory": 0.03, "from_a_head-on_collision_of_two_free_atoms": 25.0, "note": "This leaves out the H atoms at the slab's back, which were given a mass of 16 daltons."}}, "where_the_energy_is_at_the_end_eV": {"the_motion_of_all_that_left": 23.47, "the_motion_of_all_that_stayed": 0.21, "potential_energy": 0.15, "taken_up_by_friction": 0.98, "lost_by_the_total's_error": 0.19}, "some_steps": {"columns": ["fs", "the projectile's depth, Å", "its kinetic energy, eV", "its nearest atom, Å", "the slab's kinetic energy, eV", "the potential energy, eV"], "rows": [[0.1, -3.88, 25.02, "H 2.85", 0.0, -0.02], [1.0, -3.25, 25.01, "H 2.27", 0.0, -0.01], [2.0, -2.63, 24.89, "H 1.72", 0.0, 0.09], [2.9, -2.0, 24.45, "H 1.26", 0.0, 0.53], [3.8, -1.37, 23.53, "H 1.00", 0.01, 1.45], [4.7, -0.75, 23.13, "H 1.10", 0.03, 1.81], [5.7, -0.12, 23.51, "H 1.47", 0.04, 1.41], [6.6, 0.51, 23.89, "H 1.58", 0.06, 1.01], [11.2, 3.66, 24.51, "O 2.00", 0.08, 0.33], [15.9, 6.78, 21.08, "O 1.15", 0.11, 3.68], [17.5, 7.7, 13.88, "Si 0.97", 0.3, 10.68], [19.3, 8.48, 18.97, "O 0.85", 0.92, 4.86], [24.1, 10.77, 23.49, "H 3.16", 0.46, 0.56], [64.6, null, null, null, 0.25, 0.21]]}}, "the_hardest_collision": {"about": "The step with the greatest force on the projectile, before anything had left. Its potential energy counts from the slab at rest and the projectile far away, and is a single point in each method on r²SCAN's structures.", "fs": 17.5, "depth_Å": 7.7, "nearest_atom": "Si", "distance_Å": 0.97, "r²SCAN_force_eV_per_Å": 29.7, "the_projectile's_kinetic_energy_eV": 13.88, "potential_energy_eV": {"r²SCAN": 10.67, "r²SCAN+rVV10": 10.64, "PBEsol": 10.37, "RPBE": 10.8}, "the_methods'_spread": "0.43 eV, which is 2% of the impact's energy", "potential_energy_in_tests_eV": {"r²SCAN with more k-points": 10.67}}, "starting_structure": {"about": "36 atoms at and beneath the first contact, relaxed in r²SCAN. All places are in Cartesian Å, with x and y from the aim, and z from the host's top. The line of flight crosses x = y = 0 at z = 3.84.", "cell": [[11.864, 12.041, 0.0], [-12.232, 12.041, 0.0], [0.0, 0.0, 25.3]], "r²SCAN_gap_on_these_k-points_eV": 6.16, "atoms": ["H -0.20 -2.43 1.82", "H 3.97 0.93 1.70", "H -0.04 1.54 1.36", "H 0.41 -0.89 1.21", "H -1.31 -1.29 1.05", "C -0.29 -1.70 1.01", "C 4.56 0.92 0.78", "H 4.60 -0.10 0.40", "H 2.32 -0.50 0.37", "C -0.29 1.67 0.30", "H -0.65 2.70 0.18", "H -1.11 0.99 0.05", "O 2.33 2.50 -0.42", "Si 3.93 2.18 -0.43", "O -1.22 -3.77 -0.48", "Si -0.07 -2.63 -0.55", "O 1.34 -3.48 -0.61", "C 2.07 -0.22 -0.66", "H -0.31 4.63 -0.72", "Si 1.17 1.38 -0.80", "Si 2.90 -3.80 -0.95", "H 1.51 -1.01 -1.13", "H 3.00 -0.15 -1.23", "O -0.39 -1.75 -1.93", "O 4.30 1.79 -2.02", "O 3.32 -2.68 -2.05", "O 0.65 1.47 -2.36", "O -1.07 3.40 -2.86", "O 0.52 -3.65 -3.40", "Si 0.16 -2.07 -3.43", "Si 0.25 2.59 -3.44", "Si 3.03 -2.14 -3.54", "O 1.61 -1.33 -3.63", "O 1.59 3.48 -3.67", "O -0.88 -1.85 -4.65", "O -0.14 1.99 -4.90"]}, "notes_on_the_results": {"doubts": ["The total energy's final error, of 0.19 eV (under 1% of the impact's energy), is over a tenth of the little that the projectile lost."]}, "run_times": ["r²SCAN relaxation in VASP, 2 runs (226 atoms): 3,784 to 5,189 s each on 32 vCPUs (AMD EPYC).", "single points of a free atom or molecule in VASP, in several spin states (r²SCAN) (1 atoms): 30 s on 16 vCPUs (AMD EPYC).", "a leg of a r²SCAN trajectory in VASP, 6 runs (227 atoms): 4,419 to 7,482 s each on 32 vCPUs (AMD EPYC, Intel Xeon).", "single points in VASP (r²SCAN, r²SCAN+rVV10, PBEsol, RPBE), 2 runs (226 to 227 atoms): 1,049 to 2,029 s each on 32 vCPUs (AMD EPYC).", "single points of a free atom or molecule in VASP, in several spin states (r²SCAN, r²SCAN+rVV10, PBEsol, RPBE) (1 atoms): 65 s on 16 vCPUs (AMD EPYC).", "r²SCAN single point in VASP, with Bader's charges by critic2 (226 atoms): 591 s on 32 vCPUs (Intel Xeon).", "single point in VASP (r²SCAN), 2 runs (226 to 227 atoms): 1,219 to 1,964 s each on 32 vCPUs (AMD EPYC)."]}